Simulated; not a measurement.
{"series": "Adsorption of the hydrogen halides on bare monoclinic HfO₂(-111)", "what_changes": "the halogen", "about": "These values are gathered from the members' own records, and the series may have further members that aren't given here. A pair of members is compared in the methods that have both. The methods disagree on it if two put it in opposite orders, each by more than any stated margin, and it's otherwise too close to tell if one is within that margin. Signs are counted likewise. A percentage is null where the mean size is within the margin. Agreement between methods doesn't show that they're right.", "quantities": [{"quantity": "adsorption energy, in eV", "methods_and_checks": ["Plane-wave PAW DFT, with one adsorbate in a periodic slab's cell. A learned potential proposed the poses, r²SCAN+rVV10 relaxed the best, and the other functionals took its lowest structure, which they relaxed again on metals and left as it was elsewhere, so another form may be lower in them. Each value is for the lowest structure found in which the adsorbate stays whole, counted from the clean slab and the free adsorbate, and is negative for binding. A member that reacted in every start, or in effect in its lowest structure, is missing. Reactions weren't searched for and no barrier was calculated, so a member with no remark on a lower product may be only metastable too. Members can also differ in their cell, as each one's coverage shows, and unlike surfaces in their slab's thickness and in how fully they're ended."], "members": [{"member": "HF", "note": "0.8 per nm²; F bonded to the surface's Hf at 2.44 Å, hydrogen-bonded; the search also met a lower product of a reaction, at -2.23 eV in r²SCAN+rVV10; its class is unchecked against measurements", "r²SCAN+rVV10": -0.4, "rev-vdW-DF2": -0.26, "RPBE-D3": -0.13, "HSE06-D3": -0.28, "ωB97M-V": -0.29}, {"member": "HBr", "note": "0.8 per nm²; Br bonded to the surface's Hf at 3.05 Å; the search also met a lower product of a reaction, at -2.30 eV in r²SCAN+rVV10; its class is unchecked against measurements", "r²SCAN+rVV10": -0.5, "rev-vdW-DF2": -0.41, "RPBE-D3": -0.36, "HSE06-D3": -0.53, "ωB97M-V": -0.51}, {"member": "HI", "note": "0.8 per nm²; I bonded to the surface's Hf at 3.31 Å; the search also met a lower product of a reaction, at -2.27 eV in r²SCAN+rVV10; its class is unchecked against measurements", "r²SCAN+rVV10": -0.56, "rev-vdW-DF2": -0.47, "RPBE-D3": -0.42, "HSE06-D3": -0.65, "ωB97M-V": -0.58}], "agreement": {"margin": 0.05, "all methods": {"on_each_member's_sign": {"agree": 3, "disagree": 0}, "on_each_pair's_order": {"agree": 3, "disagree": 0}}, "rev-vdW-DF2 against r²SCAN+rVV10": {"on_each_member's_sign": {"agree": 3, "disagree": 0}, "on_each_pair's_order": {"agree": 3, "disagree": 0}, "mean_difference": 0.107, "mean_absolute_difference_as_percent_of_the_mean_size": 21.9, "mean_absolute_difference_in_changes_between_members_as_percent_of_their_mean_size": 31.2}, "RPBE-D3 against r²SCAN+rVV10": {"on_each_member's_sign": {"agree": 3, "disagree": 0}, "on_each_pair's_order": {"agree": 3, "disagree": 0}, "mean_difference": 0.183, "mean_absolute_difference_as_percent_of_the_mean_size": 37.7, "mean_absolute_difference_in_changes_between_members_as_percent_of_their_mean_size": 81.2}, "HSE06-D3 against r²SCAN+rVV10": {"on_each_member's_sign": {"agree": 3, "disagree": 0}, "on_each_pair's_order": {"agree": 3, "disagree": 0}, "mean_difference": 0.0, "mean_absolute_difference_as_percent_of_the_mean_size": 16.4, "mean_absolute_difference_in_changes_between_members_as_percent_of_their_mean_size": 131.2}, "ωB97M-V against r²SCAN+rVV10": {"on_each_member's_sign": {"agree": 3, "disagree": 0}, "on_each_pair's_order": {"agree": 3, "disagree": 0}, "mean_difference": 0.0267, "mean_absolute_difference_as_percent_of_the_mean_size": 9.6, "mean_absolute_difference_in_changes_between_members_as_percent_of_their_mean_size": 81.2}}}]}